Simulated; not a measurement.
{"property": "nucleation of a metal on a surface: a small cluster, flat against heaped", "metal": "Ru", "atoms": 2, "substrate": "Si(111), with one CH₃ on each top Si atom", "series": ["Ru clusters on Si(111), with one CH₃ on each top Si atom, by the number of atoms", "Clusters of 2 atoms on Si(111), with one CH₃ on each top Si atom, by the metal", "Clusters of 2 Ru atoms, by the substrate"], "slab": "The slab was cut from the bulk crystal, with 3 bilayers and an H-capped back. The lowest bilayer and its H are held. Its cell has 99 atoms. A cluster on top may be only metastable, and bindings can't be compared between metals here.", "method": "Plane-wave PAW DFT, with a dipole correction, a 2×2 k-mesh and 0.03 eV of Gaussian smearing, from which the energies are extrapolated to none. r²SCAN+rVV10 (cutoff 510 eV) chose the structures. PBEsol (510 eV) and rev-vdW-DF2 (510 eV) relaxed those again wherever they give a value, with no wider search. All are on r²SCAN+rVV10's lattice. HSE06+D3(BJ) (510 eV) gives single points on r²SCAN+rVV10's structures. In the DFT code each final energy had a search for lower electronic states with collinear spins, which doesn't try every magnetic order. There is no spin–orbit, zero-point or thermal term, and no vibrations were calculated. The free atom is in each method's lowest state, which needn't be the real atom's.", "search": "The learned potentials PET-MAD-S v1.6.0 and PET-OMat-S v1.0.0 (with D3) and a third one relaxed 406 random, grown and altered starts, some of them as deep as the lone adatom, and any that split or came within 4.3 Å of its periodic image was dropped. r²SCAN+rVV10 at 450 eV on a 1×1 k-mesh shifted off Γ began to relax 30 of their low structures, and went on with 17, of which 9 had the full settings. A potential also chose some of the relaxations' steps, but every structure here ends on DFT's own forces (at most 0.06 eV/Å, or 0.08 in the other relaxed methods). The lone adatom was relaxed from a structure that another search had found.", "definitions": "A cluster is heaped if an atom sits on top of others, or stands over 1.2 Å above one and clearly further from the slab, so an upright one counts. Any other is called flat, and can be tilted, puckered or even three-dimensional. Either may be a saddle. One under which a bond of the slab has parted counts apart, as reacted. Reactions, alloying and defects weren't searched for. But for their difference, the energies are of the lower of flat and heaped, and a positive binding is a gain.", "known_errors": "This method missed our own marks against measurements. In r²SCAN+rVV10, dimers' binding on metals had a median error of 47% (0.09 eV; always guessing the measured median gives 34%), too strong in 6 of 14, with the right sign in 10 of 11 changes over 0.1 eV. Lone atoms' binding, nearly all on metals, had a median error of 26% (0.53 eV; always guessing the measured median gives 15%), too strong in 21 of 26, with the right sign in 48 of 62 changes over 0.1 eV. Whether the flat cluster of six is the lower gave the observed wetting in 50 of 59 pairs, and wrongly said 'wets' in 9 and 'does not wet' in 0, while guessing that metals alone are wetted gets 50. No nitride, silica or passivated face was among these. A search of twice the effort from another seed, on 25 random pairs of this sort, ended over 0.1 eV lower for 8 of 129 structures and as much higher for 1 (by at most 1.2 eV, or 11% of that one's binding against free atoms). It found 6 forms that the first hadn't, and missed 3. With a denser mesh (and a metal one layer thicker) or a wider sheet, the binding per atom of 12 clusters of four against free atoms moved by at most 0.09 eV (2%). Heaped less flat moved by at most 0.11 eV (10% of its mean size), but for one case whose new search missed the lowest heap, by 2.0 eV.", "doubts": ["Some of these results are doubtful; see the notes after them."], "note": "Its flat form's atoms differ in height by 1.2 Å, so that form isn't a level layer.", "energies_eV": {"heaped less flat, for the whole cluster (positive if flat is lower)": {"r²SCAN+rVV10": 7.06, "PBEsol": 8.57, "rev-vdW-DF2": 6.84, "HSE06+D3(BJ)": 6.96}, "binding per atom, against lone adatoms": {"r²SCAN+rVV10": 0.28, "PBEsol": 0.36, "rev-vdW-DF2": 0.37, "HSE06+D3(BJ)": 0.19}, "binding of the last atom, against a lone adatom": {"r²SCAN+rVV10": 0.56, "PBEsol": 0.71, "rev-vdW-DF2": 0.75, "HSE06+D3(BJ)": 0.38}, "energy per atom over the bulk metal": {"r²SCAN+rVV10": 1.46, "PBEsol": 1.08, "rev-vdW-DF2": 1.58}, "binding per atom, against free atoms": {"r²SCAN+rVV10": 5.21, "PBEsol": 6.69, "rev-vdW-DF2": 5.58, "HSE06+D3(BJ)": 4.81}}, "agreement_on_the_sign": {"heaped less flat, for the whole cluster (positive if flat is lower)": "all 4 methods agree", "binding per atom, against lone adatoms": "all 4 methods agree"}, "reacted_over_the_lowest_intact_in_r²SCAN+rVV10_eV": 1.73, "structures_in_r²SCAN+rVV10": {"surface_cell_ang": [[11.53, 0.0], [-5.77, 9.99]], "flat": {"shape": "a line", "raised_atoms": 0, "distances_between_neighbours_ang": [2.84], "each_atom's_nearest_in_the_slab_ang": ["Si 2.37, Si 2.41, Si 2.49, Si 2.50, Si 2.58, Si 2.63", "Si 2.38, Si 2.43, Si 2.46, Si 2.52, Si 2.52, Si 2.64"], "heights_over_the_clean_slab's_highest_atom_but_H_ang": [-3.28, -4.44], "largest_move_of_a_slab_atom_but_H_ang": 0.32, "atoms'_Hirshfeld_moments_muB": [0.0, 0.0], "moment_of_the_cell_muB": 0.0, "highest_filled_and_lowest_empty_level_on_the_mesh_from_the_vacuum_eV": [-3.48, -3.26], "binding_within_the_cluster_lifted_off_and_frozen_eV": 1.56, "binding_of_that_frozen_cluster_to_the_slab_eV": 8.87, "distance_to_its_periodic_image_ang": 9.2, "atoms_from_its_middle_ang": ["Ru -1.02 -0.81 0.58", "Ru 1.02 0.81 -0.58"], "nearest_slab_atoms_ang": ["Si -3.10 -1.75 1.19", "Si 3.08 1.80 -1.23", "Si 1.03 -1.87 1.27", "Si -1.02 1.90 -1.33", "Si 0.92 -1.60 -1.07", "Si -0.97 -2.83 2.03", "Si -0.93 1.66 1.01", "Si 0.90 0.41 1.91", "Si 1.01 2.89 -2.00", "Si -0.93 -0.36 -1.96", "Si -2.92 0.46 1.89", "Si 2.92 -0.41 -1.95", "Si 2.90 1.61 1.10", "Si -2.90 -1.58 -1.12"]}, "heaped": {"shape": "a line", "raised_atoms": 1, "distances_between_neighbours_ang": [2.24], "each_atom's_nearest_in_the_slab_ang": ["H 4.11", "H 2.25, H 2.34, H 2.56, C 2.63"], "heights_over_the_clean_slab's_highest_atom_but_H_ang": [4.41, 2.32], "largest_move_of_a_slab_atom_but_H_ang": 0.05, "bader_charge_e": 0.01, "atoms'_Hirshfeld_moments_muB": [3.2, 2.7], "moment_of_the_cell_muB": 6.0, "highest_filled_and_lowest_empty_level_on_the_mesh_from_the_vacuum_eV": [-4.4, -3.61], "binding_within_the_cluster_lifted_off_and_frozen_eV": 2.83, "binding_of_that_frozen_cluster_to_the_slab_eV": 0.54, "distance_to_its_periodic_image_ang": 10.9, "atoms_from_its_middle_ang": ["Ru -0.40 -0.01 1.05", "Ru 0.40 0.01 -1.05"], "nearest_slab_atoms_ang": ["H 1.05 -0.74 -3.07", "H 1.05 1.07 -3.03", "H -1.30 0.05 -2.96", "C 1.57 0.17 -3.39", "H 2.58 0.16 -3.00", "H -0.76 -2.19 -2.96"]}, "reacted": {"shape": "a line", "distances_between_neighbours_ang": [2.78], "each_atom's_nearest_in_the_slab_ang": ["Si 2.35, Si 2.38, Si 2.39, Si 2.43, Si 2.61", "H 1.94, H 2.23, Si 2.29, Si 2.30, Si 2.37, C 2.40, Si 2.50, C 2.61"], "heights_over_the_clean_slab's_highest_atom_but_H_ang": [-3.24, -1.11], "slab_bonds_parted": {"Si–Si": 1}, "largest_move_of_a_slab_atom_but_H_ang": 1.41, "bader_charge_e": -1.65, "atoms'_Hirshfeld_moments_muB": [0.0, 0.0], "moment_of_the_cell_muB": 0.0, "highest_filled_and_lowest_empty_level_on_the_mesh_from_the_vacuum_eV": [-3.56, -3.33], "distance_to_its_periodic_image_ang": 10.2, "atoms_from_its_middle_ang": ["Ru 0.81 0.37 -1.06", "Ru -0.81 -0.37 1.06"], "nearest_slab_atoms_ang": ["H -1.57 -1.08 2.70", "H -0.76 1.08 2.75", "Si -2.70 -1.45 0.37", "Si -0.45 -1.60 -0.84", "Si -0.59 1.83 0.20", "Si -0.58 -0.15 -2.93", "C -2.60 -1.40 2.29", "Si 1.46 -1.29 0.60", "C -0.49 1.98 2.15", "Si 3.29 -0.21 -0.47", "Si 1.34 0.96 -3.67", "Si 1.34 3.03 -0.55", "H 1.31 -0.51 2.98", "H -3.31 -0.72 2.77", "Si 3.22 -0.23 -2.84", "C 1.69 -1.42 2.49", "H -2.69 -2.40 2.72", "H 0.52 2.25 2.46", "H 1.13 -2.27 2.88", "Si 3.30 2.02 0.28", "Si 1.34 3.16 -2.89"]}}, "states_in_HSE06+D3(BJ)": {"flat": {"moment_of_the_cell_muB": 0.0, "highest_filled_and_lowest_empty_level_on_the_mesh_from_the_vacuum_eV": [-3.68, -3.08]}, "heaped": {"moment_of_the_cell_muB": 6.0, "highest_filled_and_lowest_empty_level_on_the_mesh_from_the_vacuum_eV": [-4.44, -3.06]}, "clean slab": {"band_edges_from_the_vacuum_on_a_3x3_mesh_through_Gamma_eV": [-4.23, -2.56]}, "D3's_part_of_heaped_less_flat_which_can_jump_with_coordination_eV": 1.12}, "lone_adatom": {"binding_against_the_free_atom_eV": {"r²SCAN+rVV10": 4.93, "PBEsol": 6.33, "rev-vdW-DF2": 5.2, "HSE06+D3(BJ)": 4.61}, "in_r²SCAN+rVV10": {"each_atom's_nearest_in_the_slab_ang": ["Si 2.43, Si 2.43, Si 2.43, Si 2.46, Si 2.72, Si 2.72"], "heights_over_the_clean_slab's_highest_atom_but_H_ang": [-4.27], "largest_move_of_a_slab_atom_but_H_ang": 0.1, "bader_charge_e": -0.4, "atoms'_Hirshfeld_moments_muB": [1.0], "moment_of_the_cell_muB": 2.0, "highest_filled_and_lowest_empty_level_on_the_mesh_from_the_vacuum_eV": [-3.65, -3.18]}}, "free_atom's_unpaired_electrons": {"r²SCAN+rVV10": 4.0, "PBEsol": 4.0, "rev-vdW-DF2": 4.0, "HSE06+D3(BJ)": 4.0}, "bulk_metal_cohesive_energy_eV": {"r²SCAN+rVV10": 6.67, "PBEsol": 7.77, "rev-vdW-DF2": 7.16}, "clean_slab_in_r²SCAN+rVV10": {"band_edges_from_the_vacuum_on_a_3x3_mesh_through_Gamma_eV": [-3.96, -2.72]}, "notes_on_the_results": {"doubts": ["The lone adatom lies 4.3 Å below the slab's highest atom but H, and so in the surface or a hollow of it.", "An atom of the flat cluster lies 4.4 Å below the slab's highest atom but H, and so in the surface or a hollow of it.", "The cluster that the energies use lies wholly beneath the slab's top layer, so they say nothing of how the metal binds to this surface or wets it.", "The flat cluster lies down in the surface or beneath it, and the heaped one higher, so heaped less flat compares two places, and isn't a preference of shape."]}, "run_times": ["relaxations with a learned potential, and not DFT, 6 runs (100 to 101 atoms): 1 to 10 s each on one shared H100.", "search for a cluster's structures on the learned potential PET-MAD-S v1.6.0, 2 runs (100 to 101 atoms): 589 to 683 s each on 8 vCPUs (AMD EPYC).", "search for a cluster's structures on the learned potential PET-OMat-S v1.0.0, 2 runs (100 to 101 atoms): 536 to 886 s each on 8 vCPUs (AMD EPYC).", "r²SCAN+rVV10 points of a first look at a cluster, in the DFT code, 7 runs (100 to 101 atoms): 152 to 755 s each on 8 vCPUs (AMD EPYC, Intel Xeon).", "r²SCAN+rVV10 points of a first look at a cluster (first steps chosen on PET-MAD-S v1.6.0, corrected to them), in the DFT code, 8 runs (100 to 101 atoms): 119 to 513 s each on 8 vCPUs (AMD EPYC, Intel Xeon).", "r²SCAN+rVV10 points of a first look at a cluster (first steps chosen on PET-OMat-S v1.0.0, corrected to them), in the DFT code, 11 runs (100 to 101 atoms): 122 to 663 s each on 8 vCPUs (AMD EPYC, Intel Xeon).", "r²SCAN+rVV10 points that relax a cluster (first steps chosen on PET-MAD-S v1.6.0, corrected to them), in the DFT code, 4 runs (101 atoms): 52 to 463 s each on 8 vCPUs (AMD EPYC, Intel Xeon).", "r²SCAN+rVV10 points that relax a cluster (first steps chosen on PET-OMat-S v1.0.0, corrected to them), in the DFT code, 8 runs (100 to 101 atoms): 56 to 1,395 s each on 8 vCPUs (AMD EPYC, Intel Xeon).", "r²SCAN+rVV10 points that relax a cluster, with the search for lower states (first steps chosen on PET-MAD-S v1.6.0, corrected to them), in the DFT code, 4 runs (101 atoms): 424 to 882 s each on 16 vCPUs (AMD EPYC, Intel Xeon).", "r²SCAN+rVV10 points that relax a cluster, with the search for lower states (first steps chosen on PET-OMat-S v1.0.0, corrected to them), in the DFT code, 4 runs (100 to 101 atoms): 237 to 1,429 s each on 16 vCPUs (AMD EPYC).", "r²SCAN+rVV10 points that relax a cluster, in the DFT code, 2 runs (101 atoms): 266 to 284 s each on 8 vCPUs (AMD EPYC).", "r²SCAN+rVV10 points that relax a cluster, with the search for lower states, in the DFT code, 2 runs (101 atoms): 470 to 475 s each on 16 vCPUs (AMD EPYC).", "search for a cluster's structures at the lone adatom's depth, on the learned potential PET-MAD-S v1.6.0, 3 runs (101 atoms): 94 to 166 s each on 16 vCPUs (AMD EPYC, Intel Xeon).", "search for a cluster's structures at the lone adatom's depth, on the learned potential PET-OMat-S v1.0.0, 3 runs (101 atoms): 149 to 330 s each on 16 vCPUs (AMD EPYC).", "r²SCAN+rVV10 points of a first look at a cluster (first steps chosen on PET-OMat-S v1.0.0, corrected to them), in the DFT code, 5 runs (101 atoms): 20 to 56 s each on one H100.", "r²SCAN+rVV10 points that relax a cluster (first steps chosen on PET-OMat-S v1.0.0, corrected to them), in the DFT code, 2 runs (101 atoms): 21 to 25 s each on one H100.", "r²SCAN+rVV10 points of a first look at a cluster (first steps chosen on PET-MAD-S v1.6.0, corrected to them), in the DFT code, 2 runs (101 atoms): 24 to 30 s each on one H100.", "r²SCAN+rVV10 points that relax a cluster (first steps chosen on PET-MAD-S v1.6.0, corrected to them), in the DFT code (101 atoms): 19 s on one H100.", "PBEsol points that relax a cluster, with the search for lower states (first steps chosen on PET-MAD-S v1.6.0, corrected to them), in the DFT code (101 atoms): 121 s on 16 vCPUs (Intel Xeon).", "rev-vdW-DF2 points that relax a cluster, with the search for lower states (first steps chosen on PET-MAD-S v1.6.0, corrected to them), in the DFT code (101 atoms): 250 s on 16 vCPUs (Intel Xeon).", "HSE06+D3(BJ) single point of a cluster on its slab, with the search for lower states, in the DFT code, 2 runs (100 to 101 atoms): 30 to 73 s each on one H100.", "r²SCAN+rVV10 single points of a cluster lifted off its slab, with the search for lower states, in the DFT code, 2 runs (2 atoms): 200 to 364 s each on 8 vCPUs (AMD EPYC).", "PBEsol points that relax a cluster, with the search for lower states (first steps chosen on PET-OMat-S v1.0.0, corrected to them), in the DFT code, 2 runs (100 to 101 atoms): 121 to 430 s each on 16 vCPUs (AMD EPYC).", "rev-vdW-DF2 points that relax a cluster, with the search for lower states (first steps chosen on PET-OMat-S v1.0.0, corrected to them), in the DFT code, 2 runs (100 to 101 atoms): 232 to 480 s each on 16 vCPUs (AMD EPYC).", "HSE06+D3(BJ) single point of a cluster on its slab, with the search for lower states, in the DFT code, 2 runs (100 to 101 atoms): 35 to 165 s each on one H200.", "r²SCAN+rVV10 relaxation of a clean slab (99 atoms): 93 s on 16 vCPUs (AMD EPYC).", "test of whether clusters break a slab's bonds, on the learned potential PET-MAD-S v1.6.0 (103 atoms): 377 s on 4 vCPUs (AMD EPYC).", "test of whether clusters break a slab's bonds, on the learned potential PET-OMat-S v1.0.0 (103 atoms): 348 s on 4 vCPUs (AMD EPYC).", "drawing of a cluster's random starts, 14 runs (100 to 105 atoms): 1 to 3 s each on 4 vCPUs (AMD EPYC).", "PBEsol relaxation of a clean slab, 2 runs (99 atoms): 16 to 75 s each on 16 vCPUs (AMD EPYC).", "rev-vdW-DF2 relaxation of a clean slab, 2 runs (99 atoms): 27 to 80 s each on 16 vCPUs (AMD EPYC).", "r²SCAN+rVV10 points that relax a cluster, with the search for lower states, in the DFT code (100 atoms): 36 s on one H100.", "PBEsol points that relax a cluster, with the search for lower states, in the DFT code (100 atoms): 20 s on one H100.", "rev-vdW-DF2 points that relax a cluster, with the search for lower states, in the DFT code (100 atoms): 22 s on one H100.", "r²SCAN+rVV10 single point of a clean slab, with the search for lower states, in the DFT code (99 atoms): 90 s on 16 vCPUs (AMD EPYC).", "r²SCAN+rVV10 states of a free atom in the DFT code (1 atoms): 43 s on 8 vCPUs (AMD EPYC).", "r²SCAN+rVV10 relaxation of a bulk metal in the DFT code (2 atoms): 17 s on 8 vCPUs (AMD EPYC).", "r²SCAN+rVV10 single point of a clean slab, for its band edges, in the DFT code (99 atoms): 9 s on one H200.", "PBEsol single point of a clean slab, with the search for lower states, in the DFT code (99 atoms): 69 s on 16 vCPUs (AMD EPYC).", "PBEsol states of a free atom in the DFT code (1 atoms): 14 s on 8 vCPUs (AMD EPYC).", "PBEsol relaxation of a bulk metal in the DFT code (2 atoms): 10 s on 8 vCPUs (AMD EPYC).", "rev-vdW-DF2 single point of a clean slab, with the search for lower states, in the DFT code (99 atoms): 63 s on 16 vCPUs (AMD EPYC).", "rev-vdW-DF2 states of a free atom in the DFT code (1 atoms): 30 s on 8 vCPUs (AMD EPYC).", "rev-vdW-DF2 relaxation of a bulk metal in the DFT code (2 atoms): 11 s on 8 vCPUs (AMD EPYC).", "HSE06+D3(BJ) single point of a clean slab, with the search for lower states, in the DFT code (99 atoms): 29 s on one H100.", "HSE06+D3(BJ) states of a free atom in the DFT code (1 atoms): 48 s on 8 vCPUs (AMD EPYC).", "HSE06+D3(BJ) single point of a clean slab, for its band edges, in the DFT code (99 atoms): 12 s on one H200."]}